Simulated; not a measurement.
{"title": "La dissolved in Ta₂AlC", "series": ["Guests in Ta₂AlC, on the Al site", "Guests in Ta₂AlC, on the Ta site", "La in conducting carbides, on a metal's site"], "method": "Plane-wave PAW DFT in our DFT code, in a neutral periodic cell of the ideal crystal, of fixed size, at 0 K, with no zero-point energy or spin–orbit coupling. The learned potential PET-OMat-S 1.0 proposed starting structures, and gives none of the values. r²SCAN relaxed them with quicker settings: a 2×2×2 k-mesh, a smearing of 0.2 eV, coarser grids, larger cores for a host's late metals, and plane waves that fade out around 390 eV. r²SCAN's energies are single points at those structures, on a 6×6×5 mesh (interpolated from a coarser one) with that cutoff at 390 eV and a search for lower electronic and magnetic states, and are extrapolated from a smearing of 0.1 eV to none. PBEsol, RPBE and optB86b-vdW gave single points on the coarse mesh, with spin only where r²SCAN has moments and with those structures stretched to each one's own lattice, and take r²SCAN's correction for the mesh. Tantalum has 13 valence electrons.", "definitions": "A solution energy is that of putting one guest atom in the crystal, and is positive where that costs energy. The guest comes from double hexagonal close-packed La. A removed host atom joins its own pure element (body-centred cubic Ta; face-centred cubic Al; diamond), so energies for different sites aren't for one equilibrium. A relaxation volume is by how much the defect would swell the crystal at a fixed shape (which the bulk modulus also assumes), from the cell's pressure. The strain energy is roughly what that swelling would take off the solution energy, and hasn't been taken off.", "known_errors": "These solution energies haven't been checked against measurements. In tests, a final mesh 1.6 times as dense moved 9 solution energies by 0.03 eV on average (0.9% of their size, and 0.06 eV at most). Cells of twice the size moved 15 solution energies by 0.05 eV on average (1.4% of their size, and 0.19 eV at most). VASP in our DFT code's place moved 9 solution energies by 0.01 eV on average (0.3% of their size, and 0.03 eV at most).", "host": {"name": "Ta₂AlC", "structure": "layered MAX phase", "space_group": "P6_3/mmc (194)", "r²SCAN lattice constants, Å": [3.076, 3.076, 13.93], "r²SCAN bulk modulus, GPa": 205, "supercell": "128 sites, at least 12.3 Å from their images", "formation energy, eV per atom": {"r²SCAN": -0.62, "PBEsol": -0.58, "RPBE": -0.56, "optB86b-vdW": -0.57}}, "sites": {"on the Ta site": {"solution energy, eV": {"against pure Ta": {"r²SCAN": 3.3, "PBEsol": 3.2, "RPBE": 3.0, "optB86b-vdW": 3.03}}, "agreement": "r²SCAN, PBEsol, RPBE and optB86b-vdW put it from 3.00 to 3.30 eV, a spread of 9% of r²SCAN's value.", "in r²SCAN": {"guest's nearest atoms' distances, Å": {"C": [2.49, 2.5, 2.5], "Al": [2.92, 2.92, 2.93], "Ta": [3.16, 3.16, 3.16, 3.16, 3.16, 3.16]}, "guest's moment, μB": 0.0, "relaxation volume, Å³": 17.2, "those distances in the perfect crystal, Å": {"C": [2.18, 2.18, 2.18]}, "guest's distance from the site, Å": 0.4, "largest move of a host atom, Å": 0.45, "strain energy of the fixed cell, eV": 0.1, "atoms around the guest (x y z from it, Å)": "C 0.00 -1.84 -1.68; C 1.60 0.93 -1.68; C -1.60 0.93 -1.68; Al 1.91 -1.10 1.91; Al -1.91 -1.10 1.91; Al 0.00 2.22 1.91; Ta 3.13 0.01 -0.43; Ta -3.13 0.01 -0.43; Ta 1.58 2.71 -0.43; Ta -1.58 2.71 -0.43; Ta 1.56 -2.72 -0.43; Ta -1.56 -2.72 -0.43; Ta 1.53 -0.87 -2.89; Ta -1.53 -0.87 -2.89; Ta 0.00 1.78 -2.89"}}, "on the Al site": {"solution energy, eV": {"against pure Al": {"r²SCAN": 3.61, "PBEsol": 3.23, "RPBE": 3.34, "optB86b-vdW": 3.25}}, "agreement": "r²SCAN, PBEsol, RPBE and optB86b-vdW put it from 3.23 to 3.61 eV, a spread of 11% of r²SCAN's value.", "in r²SCAN": {"guest's nearest atoms' distances, Å": {"Ta": [2.93, 2.93, 2.94, 2.94, 2.98, 2.98], "Al": [3.12, 3.13, 3.13, 3.15, 3.16, 3.17]}, "guest's moment, μB": 0.0, "relaxation volume, Å³": 15.2, "those distances in the perfect crystal, Å": {"Ta": [2.85, 2.85, 2.85, 2.85, 2.85, 2.85], "Al": [3.08, 3.08, 3.08, 3.08, 3.08, 3.08]}, "guest's distance from the site, Å": 0.04, "largest move of a host atom, Å": 0.13, "strain energy of the fixed cell, eV": 0.08, "atoms around the guest (x y z from it, Å)": "Ta -1.57 0.87 -2.32; Ta -1.58 0.87 2.31; Ta 1.59 0.87 2.32; Ta 1.59 0.87 -2.32; Ta 0.01 -1.87 2.32; Ta 0.01 -1.87 -2.32; Al -1.65 2.65 0.00; Al 1.67 2.65 0.00; Al -3.13 0.07 0.00; Al 3.15 0.06 0.00; Al -1.47 -2.80 0.00; Al 1.49 -2.80 0.00"}}}, "run_times": ["r²SCAN relaxation of the perfect supercell, in our DFT code (128 atoms): 80 s on 16 vCPUs (AMD EPYC).", "r²SCAN single points at the full cutoff, on the fine mesh with a search for lower electronic states, and on the coarse mesh, in our DFT code (128 atoms): 468 s on 32 vCPUs (AMD EPYC).", "single points in PBEsol, RPBE, optB86b-vdW, in our DFT code (128 atoms): 204 s on 8 vCPUs (AMD EPYC).", "relaxations of a reference crystal or molecule in each functional, in our DFT code, 10 runs (1 to 8 atoms): 4 to 43 s each on 8 vCPUs (AMD EPYC, Intel Xeon).", "a search for single sites' forms with the learned potential PET-OMat-S 1.0, which only proposes structures, 2 runs (128 atoms): 48 to 68 s each on 4 vCPUs (Intel Xeon).", "r²SCAN relaxations of one site, in our DFT code, 2 runs (128 atoms): 107 to 148 s each on 8 vCPUs (AMD EPYC 9755).", "r²SCAN single points at the full cutoff, on the fine mesh with a search for lower electronic states, and on the coarse mesh, in our DFT code, 2 runs (128 atoms): 33 to 37 s each on one H100.", "single points in PBEsol, RPBE, optB86b-vdW, in our DFT code, 2 runs (128 atoms): 11 s each on one H100."]}